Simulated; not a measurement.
{"property": "nucleation of a metal on a surface: a small cluster, flat against heaped", "metal": "Cu", "atoms": 2, "substrate": "monolayer 1T-SnS₂", "series": ["Cu clusters on monolayer 1T-SnS₂, by the number of atoms", "Clusters of 2 atoms on monolayer 1T-SnS₂, by the metal", "Clusters of 2 Cu atoms, by the substrate"], "slab": "It's one free-standing layer. Its cell has 48 atoms.", "method": "Plane-wave PAW DFT, with a dipole correction, a 2×2 k-mesh and 0.03 eV of Gaussian smearing, from which the energies are extrapolated to none. r²SCAN+rVV10 (cutoff 450 eV) chose the structures. PBEsol (420 eV) and rev-vdW-DF2 (420 eV) relaxed those again wherever they give a value, with no wider search. Each of these has its own lattice constant. HSE06+D3(BJ) (420 eV) gives single points on r²SCAN+rVV10's structures. In the DFT code each final energy had a search for lower electronic states with collinear spins, which doesn't try every magnetic order. There is no spin–orbit, zero-point or thermal term, and no vibrations were calculated. The free atom is in each method's lowest state, which needn't be the real atom's.", "search": "The learned potentials PET-MAD-S v1.6.0 and PET-OMat-S v1.0.0 (with D3) and a third one relaxed 350 random, grown and altered starts, and any that split or came within 4.3 Å of its periodic image was dropped. r²SCAN+rVV10 at 450 eV on a 1×1 k-mesh shifted off Γ began to relax 11 of their low structures, and went on with 6, of which 3 had the full settings. A potential also chose some of the relaxations' steps, but every structure here ends on DFT's own forces (at most 0.06 eV/Å, or 0.08 in the other relaxed methods).", "definitions": "A cluster is heaped if an atom sits on top of others, or stands over 1.2 Å above one and clearly further from the slab, so an upright one counts. Any other is called flat, and can be tilted, puckered or even three-dimensional. Either may be a saddle. One under which a bond of the slab has parted counts apart, as reacted. Reactions, alloying and defects weren't searched for. But for their difference, the energies are of the lower of flat and heaped, and a positive binding is a gain.", "known_errors": "This method missed our own marks against measurements. In r²SCAN+rVV10, dimers' binding on metals had a median error of 47% (0.09 eV; always guessing the measured median gives 34%), too strong in 6 of 14, with the right sign in 10 of 11 changes over 0.1 eV. Lone atoms' binding, nearly all on metals, had a median error of 26% (0.53 eV; always guessing the measured median gives 15%), too strong in 21 of 26, with the right sign in 48 of 62 changes over 0.1 eV. Whether the flat cluster of six is the lower gave the observed wetting in 50 of 59 pairs, and wrongly said 'wets' in 9 and 'does not wet' in 0, while guessing that metals alone are wetted gets 50. No nitride, silica or passivated face was among these. A search of twice the effort from another seed, on 25 random pairs of this sort, ended over 0.1 eV lower for 8 of 129 structures and as much higher for 1 (by at most 1.2 eV, or 11% of that one's binding against free atoms). It found 6 forms that the first hadn't, and missed 3. With a denser mesh (and a metal one layer thicker) or a wider sheet, the binding per atom of 12 clusters of four against free atoms moved by at most 0.09 eV (2%). Heaped less flat moved by at most 0.11 eV (10% of its mean size), but for one case whose new search missed the lowest heap, by 2.0 eV.", "note": "Its flat form's atoms differ in height by 0.9 Å, so that form isn't a level layer.", "energies_eV": {"binding per atom, against lone adatoms": {"r²SCAN+rVV10": -0.18, "PBEsol": -0.19, "rev-vdW-DF2": -0.18, "HSE06+D3(BJ)": -0.11}, "binding of the last atom, against a lone adatom": {"r²SCAN+rVV10": -0.37, "PBEsol": -0.37, "rev-vdW-DF2": -0.36, "HSE06+D3(BJ)": -0.21}, "energy per atom over the bulk metal": {"r²SCAN+rVV10": 1.15, "PBEsol": 0.91, "rev-vdW-DF2": 0.84}, "binding per atom, against free atoms": {"r²SCAN+rVV10": 2.99, "PBEsol": 3.17, "rev-vdW-DF2": 2.75, "HSE06+D3(BJ)": 2.56}}, "agreement_on_the_sign": {"binding per atom, against lone adatoms": "all 4 methods agree"}, "structures_in_r²SCAN+rVV10": {"surface_cell_ang": [[14.62, 0.0], [7.31, 12.66]], "flat": {"shape": "a line", "raised_atoms": 0, "distances_between_neighbours_ang": [2.38], "each_atom's_nearest_in_the_slab_ang": ["S 2.20, S 2.30, S 2.31, Sn 2.48", "S 2.24, S 2.31, S 2.31"], "heights_over_the_clean_slab's_highest_atom_but_H_ang": [0.1, 0.97], "largest_move_of_a_slab_atom_but_H_ang": 0.91, "bader_charge_e": 0.93, "atoms'_Hirshfeld_moments_muB": [0.0, 0.0], "moment_of_the_cell_muB": 0.0, "highest_filled_and_lowest_empty_level_on_the_mesh_from_the_vacuum_eV": [-5.25, -5.05], "binding_within_the_cluster_lifted_off_and_frozen_eV": 2.11, "binding_of_that_frozen_cluster_to_the_slab_eV": 3.86, "distance_to_its_periodic_image_ang": 12.8, "atoms_from_its_middle_ang": ["Cu -0.96 0.55 -0.43", "Cu 0.96 -0.55 0.43"], "nearest_slab_atoms_ang": ["S -2.87 1.66 -0.41", "S 2.72 -1.57 -0.51", "S -0.83 -1.75 -0.41", "S 1.10 1.59 -0.41", "Sn -0.87 0.50 -2.91", "Sn 2.80 0.52 -2.04", "Sn 0.95 -2.69 -2.04"]}, "heaped": {"shape": "a line", "raised_atoms": 1, "distances_between_neighbours_ang": [2.27], "each_atom's_nearest_in_the_slab_ang": ["S 2.35, S 2.35, S 2.36", "S 3.98"], "heights_over_the_clean_slab's_highest_atom_but_H_ang": [1.19, 3.46], "largest_move_of_a_slab_atom_but_H_ang": 0.09, "bader_charge_e": 0.39, "atoms'_Hirshfeld_moments_muB": [0.1, 0.4], "moment_of_the_cell_muB": 0.5, "work_function_eV": 5.05, "binding_within_the_cluster_lifted_off_and_frozen_eV": 2.23, "binding_of_that_frozen_cluster_to_the_slab_eV": 1.71, "distance_to_its_periodic_image_ang": 14.6, "atoms_from_its_middle_ang": ["Cu -0.02 0.02 -1.13", "Cu 0.02 -0.02 1.13"], "nearest_slab_atoms_ang": ["S -0.02 2.05 -2.33", "S -1.77 -0.99 -2.33", "S 1.74 -1.00 -2.33"]}}, "states_in_HSE06+D3(BJ)": {"flat": {"moment_of_the_cell_muB": 0.0, "highest_filled_and_lowest_empty_level_on_the_mesh_from_the_vacuum_eV": [-5.37, -4.84]}, "heaped": {"moment_of_the_cell_muB": 0.5, "work_function_eV": 4.81}, "clean slab": {"band_edges_from_the_vacuum_on_a_3x3_mesh_through_Gamma_eV": [-7.41, -4.94]}}, "lone_adatom": {"binding_against_the_free_atom_eV": {"r²SCAN+rVV10": 3.17, "PBEsol": 3.36, "rev-vdW-DF2": 2.93, "HSE06+D3(BJ)": 2.67}, "in_r²SCAN+rVV10": {"each_atom's_nearest_in_the_slab_ang": ["S 2.22, S 2.22, S 2.23, Sn 2.48"], "heights_over_the_clean_slab's_highest_atom_but_H_ang": [0.1], "largest_move_of_a_slab_atom_but_H_ang": 0.91, "bader_charge_e": 0.46, "atoms'_Hirshfeld_moments_muB": [0.2], "moment_of_the_cell_muB": 1.0, "highest_filled_and_lowest_empty_level_on_the_mesh_from_the_vacuum_eV": [-5.49, -5.35]}}, "free_atom's_unpaired_electrons": {"r²SCAN+rVV10": 1.0, "PBEsol": 1.0, "rev-vdW-DF2": 1.0, "HSE06+D3(BJ)": 1.0}, "bulk_metal_cohesive_energy_eV": {"r²SCAN+rVV10": 4.14, "PBEsol": 4.08, "rev-vdW-DF2": 3.6}, "clean_slab_in_r²SCAN+rVV10": {"band_edges_from_the_vacuum_on_a_3x3_mesh_through_Gamma_eV": [-7.12, -5.16]}, "notes_on_the_results": {"doubts": ["With 2 Cu, a heaped structure that was about 1.0 eV lower on the rough settings didn't keep that form as it was relaxed further. So the heaped one that is left lies high, and the energies that would rest on it are left out."]}, "run_times": ["relaxations with a learned potential, and not DFT, 6 runs (49 to 50 atoms): 1 to 10 s each on one shared H100.", "search for a cluster's structures on the learned potential PET-MAD-S v1.6.0, 2 runs (49 to 50 atoms): 95 to 196 s each on 8 vCPUs (Intel Xeon).", "search for a cluster's structures on the learned potential PET-OMat-S v1.0.0, 2 runs (49 to 50 atoms): 78 to 158 s each on 8 vCPUs (Intel Xeon).", "r²SCAN+rVV10 points of a first look at a cluster, in the DFT code, 6 runs (49 to 50 atoms): 90 to 154 s each on 8 vCPUs (AMD EPYC, AMD EPYC 9755, Intel Xeon).", "r²SCAN+rVV10 points of a first look at a cluster (first steps chosen on PET-MAD-S v1.6.0, corrected to them), in the DFT code, 4 runs (49 to 50 atoms): 111 to 272 s each on 8 vCPUs (AMD EPYC, Intel Xeon).", "r²SCAN+rVV10 points of a first look at a cluster (first steps chosen on PET-OMat-S v1.0.0, corrected to them), in the DFT code, 6 runs (49 to 50 atoms): 111 to 258 s each on 8 vCPUs (AMD EPYC, AMD EPYC 9755, Intel Xeon).", "r²SCAN+rVV10 points that relax a cluster (first steps chosen on PET-MAD-S v1.6.0, corrected to them), in the DFT code (50 atoms): 96 s on 8 vCPUs (Intel Xeon).", "r²SCAN+rVV10 points that relax a cluster, in the DFT code, 3 runs (50 atoms): 83 to 142 s each on 8 vCPUs (AMD EPYC, Intel Xeon).", "r²SCAN+rVV10 points that relax a cluster (first steps chosen on PET-OMat-S v1.0.0, corrected to them), in the DFT code, 2 runs (49 to 50 atoms): 94 to 226 s each on 8 vCPUs (AMD EPYC 9755, Intel Xeon).", "r²SCAN+rVV10 points that relax a cluster, with the search for lower states (first steps chosen on PET-MAD-S v1.6.0, corrected to them), in the DFT code (50 atoms): 652 s on 16 vCPUs (AMD EPYC 9755).", "r²SCAN+rVV10 points that relax a cluster, with the search for lower states (first steps chosen on PET-OMat-S v1.0.0, corrected to them), in the DFT code, 2 runs (49 to 50 atoms): 338 to 388 s each on 16 vCPUs (AMD EPYC).", "r²SCAN+rVV10 points that relax a cluster, with the search for lower states, in the DFT code (50 atoms): 2,766 s on 16 vCPUs (AMD EPYC 9755).", "PBEsol points that relax a cluster, with the search for lower states (first steps chosen on PET-MAD-S v1.6.0, corrected to them), in the DFT code (50 atoms): 191 s on 16 vCPUs (Intel Xeon).", "rev-vdW-DF2 points that relax a cluster, with the search for lower states (first steps chosen on PET-MAD-S v1.6.0, corrected to them), in the DFT code (50 atoms): 151 s on 16 vCPUs (Intel Xeon 6975P-C).", "HSE06+D3(BJ) single point of a cluster on its slab, with the search for lower states, in the DFT code, 3 runs (49 to 50 atoms): 754 to 2,060 s each on 32 vCPUs (AMD EPYC, AMD EPYC 9755, Intel Xeon).", "r²SCAN+rVV10 single points of a cluster lifted off its slab, with the search for lower states, in the DFT code, 2 runs (2 atoms): 42 to 47 s each on 8 vCPUs (AMD EPYC 9755).", "PBEsol points that relax a cluster, with the search for lower states (first steps chosen on PET-OMat-S v1.0.0, corrected to them), in the DFT code, 2 runs (49 to 50 atoms): 184 to 188 s each on 16 vCPUs (Intel Xeon).", "rev-vdW-DF2 points that relax a cluster, with the search for lower states (first steps chosen on PET-OMat-S v1.0.0, corrected to them), in the DFT code, 2 runs (49 to 50 atoms): 134 to 217 s each on 16 vCPUs (AMD EPYC, Intel Xeon).", "r²SCAN+rVV10 scan of a sheet's lattice constant in the DFT code (3 atoms): 14 s on 8 vCPUs (AMD EPYC).", "r²SCAN+rVV10 relaxation of a clean slab (48 atoms): 75 s on 16 vCPUs (AMD EPYC).", "test of whether clusters break a slab's bonds, on the learned potential PET-MAD-S v1.6.0 (52 atoms): 71 s on 4 vCPUs (Intel Xeon).", "test of whether clusters break a slab's bonds, on the learned potential PET-OMat-S v1.0.0 (52 atoms): 62 s on 4 vCPUs (Intel Xeon).", "drawing of a cluster's random starts, 14 runs (49 to 54 atoms): 1 to 5 s each on 4 vCPUs (AMD EPYC, Intel Xeon).", "PBEsol scan of a sheet's lattice constant in the DFT code (3 atoms): 15 s on 8 vCPUs (AMD EPYC).", "PBEsol relaxation of a clean slab, 2 runs (48 atoms): 13 to 287 s each on 16 vCPUs (AMD EPYC, Intel Xeon).", "rev-vdW-DF2 scan of a sheet's lattice constant in the DFT code (3 atoms): 21 s on 8 vCPUs (AMD EPYC).", "rev-vdW-DF2 relaxation of a clean slab, 2 runs (48 atoms): 18 to 114 s each on 16 vCPUs (AMD EPYC, Intel Xeon 6975P-C).", "r²SCAN+rVV10 single point of a clean slab, with the search for lower states, in the DFT code (48 atoms): 62 s on 16 vCPUs (AMD EPYC).", "r²SCAN+rVV10 states of a free atom in the DFT code (1 atoms): 31 s on 8 vCPUs (AMD EPYC).", "r²SCAN+rVV10 relaxation of a bulk metal in the DFT code (1 atoms): 8 s on 8 vCPUs (AMD EPYC).", "r²SCAN+rVV10 single point of a clean slab, for its band edges, in the DFT code (48 atoms): 9 s on one H200.", "PBEsol single point of a clean slab, with the search for lower states, in the DFT code (48 atoms): 36 s on 16 vCPUs (AMD EPYC).", "PBEsol states of a free atom in the DFT code (1 atoms): 11 s on 8 vCPUs (AMD EPYC).", "PBEsol relaxation of a bulk metal in the DFT code (1 atoms): 7 s on 8 vCPUs (AMD EPYC).", "rev-vdW-DF2 single point of a clean slab, with the search for lower states, in the DFT code (48 atoms): 49 s on 16 vCPUs (AMD EPYC).", "rev-vdW-DF2 states of a free atom in the DFT code (1 atoms): 23 s on 8 vCPUs (AMD EPYC).", "rev-vdW-DF2 relaxation of a bulk metal in the DFT code (1 atoms): 8 s on 8 vCPUs (AMD EPYC).", "HSE06+D3(BJ) single point of a clean slab, with the search for lower states, in the DFT code (48 atoms): 22 s on one H200.", "HSE06+D3(BJ) states of a free atom in the DFT code (1 atoms): 22 s on 8 vCPUs (AMD EPYC).", "HSE06+D3(BJ) single point of a clean slab, for its band edges, in the DFT code (48 atoms): 7 s on one H200."]}